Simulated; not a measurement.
{"material": "R-3m Ba₂NF(0001) on I4/mmm Ca₄As₂O(101)", "family": "junctions of semiconductors and insulators", "design": {"substrate": "Ca4As2O", "film": "Ba2NF", "fit": 1}, "method": "One abrupt interface between two stoichiometric slabs in vacuum, at 0 K, with the film strained to the substrate. Indices are on the axes of each space group's standard setting. Each crystal was relaxed beforehand in r²SCAN+rVV10 in VASP. The learned potential PET-MAD ranked its faces and endings, and with D3 chose the arrangement, and but for magnetic metals and some other magnets set the film's thinning and inner displacements and each slab's far face, which DFT holds as they are. r²SCAN+rVV10 in our DFT code (PAW, 480 eV, dipole correction) relaxed up to 6 Å on each side of the interface, and the same atoms of each slab alone, for up to three pairs of endings. The values are those of the pair with the highest work of separation less the cost of its two cuts, which is the potential's less what the bare slabs gain in DFT. Band edges are those of the unstrained bulk crystals in HSE06, plus any spin–orbit shift from r²SCAN in VASP, lined up by the atoms' potentials in each slab's middle, and followed to the interface along any field there.", "check_against_measurements": {"summary": "The valence offsets were compared with published measurements on 103 pairs, whatever face was measured, and the conduction offsets on 40, many of them derived from measured gaps. They were 0.91 and 0.93 eV off (root mean square). Half of the valence offsets were within 0.38 eV, but 19 missed by over 1 eV, and the worst by 3.9 eV. Sorted afterwards, those with a face that is said to be made neutral by a partly filled plane, or with a warning of a field, did no better than predicting no change, and those with a gap of over 6 eV were about 1.2 eV off. The work and the dipole are unchecked. About a fifth of the library was added after this comparison: most of its magnets, ordered alloys and semimetals, every crystal of over 24 atoms, and those with Pr, Nd or a noble gas.", "properties": {"valence offset": {"bar": "missed, with a mean error in a change of 0.92 eV, against a bar of 0.35 and 1.76 for predicting no change", "least_change_taken_as_resolved": "0.95 eV"}, "conduction offset": {"bar": "missed, with a mean error in a change of 0.70 eV, against a bar of 0.35 and 1.42 for predicting no change", "least_change_taken_as_resolved": "0.95 eV"}}}, "known_limit": "Our DFT code often warns that a k-mesh, which is shifted off Γ, lacks the crystal's symmetry. For 107 bulk crystals with that warning, the HSE06 gaps were within 0.1 eV of VASP's. Its effect on the slabs is untested.", "warnings": ["Nothing tests how far the two crystals would react in time, or whether this interface could be grown. Other faces, endings or oxygen contents can give very different values."], "caution": "Some of these results are doubtful; see the notes after them.", "substrate": {"formula": "Ca4As2O", "space_group": "I4/mmm", "lattice_lengths_A": [4.53, 4.53, 15.358], "face": "(101)", "cells_in_the_ending": 1, "outer_planes_before_relaxing": "Ca, As at 0.8 Å, Ca at 1.4 Å, As at 2.0 Å", "on_the_relaxed_bare_face": "each element's outermost atom lies at a depth of 0.0 Å for Ca, 0.5 Å for As and 3.0 Å for O", "hse06_gap_eV": 1.86, "r2scan_rvv10_gap_without_spin_orbit_coupling_eV": 1.55, "spin_orbit_coupling_included": true, "bare_ionisation_energy_eV": 3.29, "bare_electron_affinity_eV": 1.43}, "film": {"formula": "Ba2NF", "space_group": "R-3m", "lattice_lengths_A": [3.977, 3.977, 19.709], "face": "(0001)", "cells_in_the_ending": 2, "outer_planes_before_relaxing": "F, Ba₂ at 1.8 Å", "on_the_relaxed_bare_face": "each element's outermost atom lies at a depth of 0.0 Å for F, 1.2 Å for Ba and 2.7 Å for N", "note": "The lattice lengths are the unstrained crystal's, and the bare levels the strained film's.", "hse06_gap_eV": 1.84, "r2scan_rvv10_gap_without_spin_orbit_coupling_eV": 1.1, "spin_orbit_coupling_included": true, "bare_ionisation_energy_eV": 3.56, "bare_electron_affinity_eV": 1.72}, "fit": "8 cells of Ba₂NF(0001) on 3 of Ca₄As₂O(101), with [5-1-40] along [1-3-1], in 108.8 Å² and 254 atoms; the film is strained by +0.7% and −1.3% in the plane and +0.3% along its normal", "values": {"valence_offset_eV": -0.42, "conduction_offset_eV": -0.44, "work_of_separation_J_per_m2": 1.04, "shortest_distance_across_A": 2.17, "interface_dipole_eV": -0.14, "alignment": "staggered (type II), with the lower conduction edge in Ba₂NF and the higher valence edge in Ca₄As₂O"}, "standard_errors": {}, "definitions": {"valence_offset_eV": "The film's valence edge less the substrate's.", "conduction_offset_eV": "The film's conduction edge less the substrate's.", "work_of_separation_J_per_m2": "The energy to part the interface into two relaxed slabs, with the film still strained.", "shortest_distance_across_A": "The shortest distance between an atom of the substrate and one of the film.", "interface_dipole_eV": "How far joining raises the film's levels against the substrate's, from where a common vacuum level puts them."}, "search": ["the learned potential PET-MAD, with D3's dispersion, relaxed 32 placings of 2 pairs of endings, and has a work of separation of 1.08 J/m² for this one", "Ca₄As₂O ends, before relaxing and in one cell of its face, in Ca, As at 0.8 Å, Ca at 1.4 Å, As at 2.0 Å", "Ba₂NF(0001) is made neutral by a partly filled outer plane, and ends, before relaxing and in 2 cells of its face, in F, Ba₂ at 1.8 Å"], "other_endings": ["in the same DFT with Ca₄As₂O ending in CaO, Ca at 0.7 Å, As at 1.6 Å, Ca at 2.2 Å, which ranks 0.35 J/m² behind: valence offset −0.60 eV, conduction offset −0.62 eV, dipole +0.22 eV and work of separation 0.70 J/m², with a bare ionisation energy of 2.73 eV for Ca₄As₂O and F–Ca nearest across (its joined cell's furthest atom, of F, moved 2.09 Å; less sure, for a rearranged joined cell and a rearranged bare slab)"], "bonding": "shortest distance across 2.17 Å (F–Ca, the film's atom first); contacts within 1.17 times their covalent radii and 0.7 Å of both atoms' shortest: F–Ca 6.4 per nm² at 2.17–2.43 Å, Ba–As 2.8 per nm² at 3.44–3.59 Å", "structure": {"cell_A": [[-6.796, -8.006, 0.0], [6.796, -8.006, 0.0], [0.0, 0.0, 67.2]], "symbols": "Ca O Ca As Ca As Ca Ca O Ca As Ca As Ca Ca O Ca As Ca As Ca Ca O Ca As Ca As Ca Ca O Ca As Ca As Ca Ca O Ca As Ca As Ca Ca O Ca As Ca As Ca Ca O Ca As Ca As Ca Ca O Ca As Ca As Ca Ca O Ca As Ca As Ca Ca O Ca As Ca As Ca Ca O Ca As Ca As Ca Ca O Ca As Ca As Ca Ca O Ca As Ca As Ca Ca O Ca As Ca As Ca Ca O Ca As Ca As Ca Ca O Ca As Ca As Ca Ca O Ca As Ca As Ca F Ba Ba N N Ba Ba F F Ba Ba N N Ba Ba F F Ba Ba N N Ba Ba F F Ba Ba N N Ba Ba F F Ba Ba N N Ba Ba F F Ba Ba N N Ba Ba F F Ba Ba N N Ba Ba F F Ba Ba N N Ba Ba F F Ba Ba N N Ba Ba F F Ba Ba N N Ba Ba F F Ba Ba N N Ba Ba F F Ba Ba N N Ba Ba F F Ba Ba N N Ba Ba F F Ba Ba N N Ba Ba F F Ba Ba N N Ba Ba F F Ba Ba N N Ba Ba F", "substrate_atoms": 126, "positions_from_the_learned_potential_A": [[-0.01, -0.42, 7.57], [4.52, -7.86, 7.69], [-0.01, -5.88, 8.77], [-0.0, -2.97, 9.25], [4.53, -9.11, 9.66], [-2.27, -6.94, 10.38], [-2.26, -4.06, 11.22], [-0.0, -1.56, 11.92], [4.53, -9.55, 11.92], [0.0, -7.08, 12.65], [0.0, -4.25, 13.49], [4.53, -10.24, 14.08], [-0.0, -0.22, 14.67], [-2.27, -5.4, 15.51], [0.0, -2.88, 16.25], [-2.27, -2.88, 16.25], [4.53, -8.36, 17.0], [0.0, -5.54, 17.83], [-2.27, -3.52, 18.43], [-0.0, -1.5, 19.02], [-2.27, -6.69, 19.85], [0.0, -4.16, 20.6], [-2.27, -4.16, 20.6], [4.53, -9.64, 21.34], [0.0, -6.82, 22.18], [-2.27, -4.8, 22.77], [-0.0, -2.79, 23.37], [-2.27, -7.97, 24.2], [0.0, -5.44, 24.94], [-2.27, -5.44, 24.94], [-2.27, -2.92, 25.69], [4.53, -8.1, 26.52], [-2.27, -6.08, 27.12], [0.0, -4.04, 27.7], [0.03, -1.17, 28.48], [0.0, -6.68, 29.34], [-2.27, -6.59, 29.37], [-2.29, -4.23, 29.84], [4.49, -9.37, 30.65], [-2.25, -7.13, 31.66], [0.04, -5.27, 32.17], [-0.01, -2.47, 31.97], [-2.27, -8.43, 7.57], [-4.54, -7.86, 7.69], [4.52, -5.88, 8.77], [-2.27, -10.97, 9.25], [-4.53, -9.11, 9.66], [2.26, -6.94, 10.38], [2.27, -4.06, 11.22], [-2.27, -9.57, 11.92], [-4.53, -9.55, 11.92], [4.53, -7.08, 12.65], [-2.27, -12.26, 13.49], [-4.53, -10.24, 14.08], [-2.27, -8.23, 14.67], [2.27, -5.4, 15.51], [-2.27, -10.89, 16.25], [2.27, -2.88, 16.25], [-4.53, -8.36, 17.0], [4.53, -5.54, 17.83], [2.27, -3.52, 18.43], [-2.27, -9.51, 19.02], [2.27, -6.69, 19.85], [-2.27, -12.17, 20.6], [2.27, -4.16, 20.6], [-4.53, -9.64, 21.34], [4.53, -6.82, 22.18], [2.27, -4.8, 22.77], [-2.27, -10.79, 23.37], [2.27, -7.97, 24.2], [4.53, -5.44, 24.94], [2.27, -5.44, 24.94], [2.27, -2.92, 25.69], [-4.53, -8.1, 26.52], [2.27, -6.08, 27.12], [-2.26, -12.06, 27.66], [-2.25, -9.22, 28.5], [4.52, -6.76, 29.28], [2.26, -6.66, 29.34], [2.36, -4.25, 29.92], [-4.46, -9.34, 30.75], [2.28, -7.22, 31.63], [-2.25, -13.33, 31.86], [-2.12, -10.44, 32.17], [2.26, -8.43, 7.57], [-0.01, -7.86, 7.69], [-4.54, -5.88, 8.77], [2.26, -10.97, 9.25], [-0.0, -9.11, 9.66], [-0.0, -14.94, 10.38], [0.0, -12.07, 11.22], [2.26, -9.57, 11.92], [-0.0, -9.55, 11.92], [-4.53, -7.08, 12.65], [2.27, -12.26, 13.49], [0.0, -10.24, 14.08], [2.27, -8.23, 14.67], [0.0, -13.41, 15.51], [2.27, -10.89, 16.25], [0.0, -10.89, 16.25], [0.0, -8.36, 17.0], [-4.53, -5.54, 17.83], [0.0, -11.53, 18.43], [2.27, -9.51, 19.02], [0.0, -14.69, 19.85], [2.27, -12.17, 20.6], [0.0, -12.17, 20.6], [0.0, -9.64, 21.34], [-4.53, -6.82, 22.18], [0.0, -12.81, 22.77], [2.27, -10.79, 23.37], [0.0, -15.97, 24.2], [-4.53, -5.44, 24.94], [0.0, -13.45, 24.94], [0.0, -10.92, 25.69], [0.0, -8.1, 26.52], [0.0, -14.09, 27.12], [2.26, -12.07, 27.69], [2.23, -9.2, 28.46], [-4.53, -6.73, 29.36], [0.01, -14.73, 29.33], [-0.05, -12.3, 29.89], [0.02, -9.38, 30.53], [-0.06, -15.26, 31.65], [2.18, -13.29, 32.14], [2.2, -10.46, 32.01], [3.86, -9.11, 59.63], [1.61, -9.12, 58.28], [-1.88, -3.11, 58.37], [2.71, -11.11, 56.89], [-0.67, -1.11, 56.64], [0.43, -11.11, 55.26], [3.87, -9.11, 55.31], [-1.82, -3.12, 53.39], [1.57, -9.12, 53.39], [2.71, -11.12, 51.61], [-0.69, -1.12, 51.61], [3.84, -9.12, 50.1], [0.44, -11.12, 50.1], [1.57, -9.12, 48.59], [-1.82, -3.12, 48.59], [-0.69, -1.12, 46.8], [2.71, -11.12, 46.8], [3.84, -9.12, 45.02], [0.44, -11.12, 45.02], [-1.82, -3.12, 43.51], [1.57, -9.12, 43.51], [2.71, -11.12, 42.0], [-0.69, -9.12, 42.0], [0.44, -11.12, 40.22], [3.84, -9.12, 40.22], [-1.82, -3.13, 38.35], [1.54, -9.15, 38.27], [-0.66, -5.11, 36.81], [2.81, -11.1, 36.71], [-2.94, -5.12, 35.28], [0.4, -11.22, 35.31], [-0.18, -0.82, 33.46], [3.86, -5.11, 59.63], [1.61, -5.12, 58.28], [4.92, -7.11, 58.37], [2.71, -7.11, 56.89], [-0.67, -13.11, 56.64], [0.43, -7.11, 55.26], [3.87, -5.11, 55.31], [4.97, -7.12, 53.39], [1.57, -5.12, 53.39], [2.71, -7.12, 51.61], [-0.69, -13.12, 51.61], [3.84, -5.12, 50.1], [0.44, -7.12, 50.1], [1.57, -5.12, 48.59], [4.97, -7.12, 48.59], [-0.69, -13.12, 46.8], [2.71, -7.12, 46.8], [3.84, -5.12, 45.02], [0.44, -7.12, 45.02], [4.97, -7.12, 43.51], [1.57, -5.12, 43.51], [2.71, -7.12, 42.0], [-0.69, -5.12, 42.0], [0.44, -7.12, 40.22], [3.84, -5.12, 40.22], [4.94, -7.14, 38.35], [1.56, -5.22, 38.31], [-0.61, -1.07, 36.98], [2.73, -7.27, 36.78], [3.93, -9.11, 35.34], [0.33, -7.25, 35.19], [2.02, -8.73, 33.44], [-2.93, -9.11, 59.63], [-5.18, -9.12, 58.28], [-1.88, -11.12, 58.37], [-4.09, -11.11, 56.89], [-0.67, -9.11, 56.64], [0.43, -3.11, 55.26], [-2.92, -9.11, 55.31], [-1.82, -11.12, 53.39], [-5.22, -9.12, 53.39], [-4.09, -11.12, 51.61], [-0.69, -9.12, 51.61], [-2.96, -9.12, 50.1], [0.44, -3.12, 50.1], [-5.22, -9.12, 48.59], [-1.82, -11.12, 48.59], [-0.69, -9.12, 46.8], [-4.09, -11.12, 46.8], [-2.96, -9.12, 45.02], [0.44, -3.12, 45.02], [-1.82, -11.12, 43.51], [-5.22, -9.12, 43.51], [-4.09, -11.12, 42.0], [-0.69, -1.12, 42.0], [0.44, -3.12, 40.22], [-2.96, -9.12, 40.22], [-1.87, -11.16, 38.33], [-5.26, -9.14, 38.45], [-0.69, -13.09, 36.78], [2.57, -3.22, 36.88], [3.79, -5.15, 35.23], [0.44, -3.18, 35.43], [-1.94, -11.0, 34.25], [-2.93, -5.11, 59.63], [1.61, -13.12, 58.28], [-1.88, -7.11, 58.37], [-4.09, -7.11, 56.89], [-0.67, -5.11, 56.64], [0.43, -15.12, 55.26], [-2.92, -5.11, 55.31], [-1.82, -7.12, 53.39], [1.57, -13.12, 53.39], [-4.09, -7.12, 51.61], [-0.69, -5.12, 51.61], [-2.96, -5.12, 50.1], [0.44, -15.13, 50.1], [1.57, -13.12, 48.59], [-1.82, -7.12, 48.59], [-0.69, -5.12, 46.8], [-4.09, -7.12, 46.8], [-2.96, -5.12, 45.02], [0.44, -15.13, 45.02], [-1.82, -7.12, 43.51], [1.57, -13.12, 43.51], [-4.09, -7.12, 42.0], [-0.69, -13.12, 42.0], [0.44, -15.13, 40.22], [-2.96, -5.12, 40.22], [-1.82, -7.09, 38.36], [1.58, -13.1, 38.36], [-0.79, -9.1, 36.88], [-4.12, -6.96, 36.92], [-3.12, -9.09, 35.51], [0.48, -15.09, 35.41], [-1.81, -8.4, 33.39]], "relaxed_positions_A": [[-0.01, -0.42, 7.57], [4.52, -7.86, 7.69], [-0.01, -5.88, 8.77], [-0.0, -2.97, 9.25], [4.53, -9.11, 9.66], [-2.27, -6.94, 10.38], [-2.26, -4.06, 11.22], [-0.0, -1.56, 11.92], [4.53, -9.55, 11.92], [0.0, -7.08, 12.65], [0.0, -4.25, 13.49], [4.53, -10.24, 14.08], [0.0, -0.22, 14.67], [-2.27, -5.4, 15.51], [0.0, -2.88, 16.25], [-2.27, -2.88, 16.25], [4.53, -8.36, 17.0], [0.0, -5.54, 17.83], [-2.27, -3.52, 18.43], [0.0, -1.5, 19.02], [-2.27, -6.69, 19.85], [0.0, -4.16, 20.6], [-2.27, -4.16, 20.6], [4.53, -9.64, 21.34], [0.0, -6.82, 22.18], [-2.27, -4.8, 22.77], [0.0, -2.79, 23.37], [-2.27, -7.97, 24.2], [0.0, -5.44, 24.94], [-2.27, -5.44, 24.94], [-2.27, -2.92, 25.69], [4.53, -8.1, 26.52], [-2.27, -6.08, 27.12], [0.0, -4.05, 27.69], [0.03, -1.18, 28.48], [0.0, -6.69, 29.36], [-2.27, -6.57, 29.38], [-2.28, -4.23, 29.83], [4.49, -9.39, 30.64], [-2.26, -7.11, 31.69], [0.04, -5.28, 32.16], [-0.03, -2.47, 31.99], [-2.27, -8.43, 7.57], [-4.54, -7.86, 7.69], [4.52, -5.88, 8.77], [-2.27, -10.97, 9.25], [-4.53, -9.11, 9.66], [2.26, -6.94, 10.38], [2.27, -4.06, 11.22], [-2.27, -9.57, 11.92], [-4.53, -9.55, 11.92], [4.53, -7.08, 12.65], [-2.27, -12.26, 13.49], [-4.53, -10.24, 14.08], [-2.27, -8.23, 14.67], [2.27, -5.4, 15.51], [-2.27, -10.89, 16.25], [2.27, -2.88, 16.25], [-4.53, -8.36, 17.0], [4.53, -5.54, 17.83], [2.27, -3.52, 18.43], [-2.27, -9.51, 19.02], [2.27, -6.69, 19.85], [-2.27, -12.17, 20.6], [2.27, -4.16, 20.6], [-4.53, -9.64, 21.34], [4.53, -6.82, 22.18], [2.27, -4.8, 22.77], [-2.27, -10.79, 23.37], [2.27, -7.97, 24.2], [4.53, -5.44, 24.94], [2.27, -5.44, 24.94], [2.27, -2.92, 25.69], [-4.53, -8.1, 26.52], [2.27, -6.08, 27.12], [-2.27, -12.07, 27.66], [-2.25, -9.23, 28.5], [4.52, -6.77, 29.29], [2.25, -6.65, 29.35], [2.35, -4.26, 29.94], [-4.48, -9.35, 30.75], [2.28, -7.22, 31.65], [-2.26, -13.33, 31.88], [-2.14, -10.44, 32.19], [2.26, -8.43, 7.57], [-0.01, -7.86, 7.69], [-4.54, -5.88, 8.77], [2.26, -10.97, 9.25], [-0.0, -9.11, 9.66], [-0.0, -14.94, 10.38], [0.0, -12.07, 11.22], [2.26, -9.57, 11.92], [-0.0, -9.55, 11.92], [-4.53, -7.08, 12.65], [2.27, -12.26, 13.49], [0.0, -10.24, 14.08], [2.27, -8.23, 14.67], [0.0, -13.41, 15.51], [2.27, -10.89, 16.25], [0.0, -10.89, 16.25], [0.0, -8.36, 17.0], [-4.53, -5.54, 17.83], [0.0, -11.53, 18.43], [2.27, -9.51, 19.02], [0.0, -14.69, 19.85], [2.27, -12.17, 20.6], [0.0, -12.17, 20.6], [0.0, -9.64, 21.34], [-4.53, -6.82, 22.18], [0.0, -12.81, 22.77], [2.27, -10.79, 23.37], [0.0, -15.97, 24.2], [-4.53, -5.44, 24.94], [0.0, -13.45, 24.94], [0.0, -10.92, 25.69], [0.0, -8.1, 26.52], [0.0, -14.09, 27.12], [2.26, -12.08, 27.69], [2.22, -9.21, 28.45], [-4.54, -6.72, 29.38], [0.0, -14.72, 29.34], [-0.07, -12.3, 29.9], [0.01, -9.39, 30.55], [-0.07, -15.26, 31.68], [2.17, -13.3, 32.18], [2.22, -10.47, 32.0], [3.88, -9.09, 59.55], [1.63, -9.1, 58.2], [-1.86, -3.09, 58.29], [2.73, -11.09, 56.81], [-0.65, -1.08, 56.56], [0.45, -11.09, 55.18], [3.89, -9.08, 55.23], [-1.8, -3.09, 53.32], [1.59, -9.1, 53.32], [2.73, -11.1, 51.53], [-0.67, -1.09, 51.53], [3.86, -9.1, 50.02], [0.46, -11.1, 50.02], [1.59, -9.1, 48.51], [-1.8, -3.09, 48.51], [-0.67, -1.09, 46.73], [2.73, -11.1, 46.73], [3.86, -9.1, 44.94], [0.46, -11.1, 44.94], [-1.8, -3.09, 43.43], [1.59, -9.1, 43.43], [2.73, -11.1, 41.92], [-0.67, -9.1, 41.92], [0.46, -11.1, 40.14], [3.86, -9.1, 40.14], [-1.83, -3.11, 38.34], [1.57, -9.14, 38.23], [-0.64, -5.07, 36.83], [2.8, -11.08, 36.7], [-2.92, -5.09, 35.29], [0.41, -11.21, 35.26], [-0.2, -0.84, 33.5], [3.88, -5.09, 59.55], [1.63, -5.09, 58.2], [4.94, -7.09, 58.29], [2.73, -7.08, 56.81], [-0.65, -13.09, 56.56], [0.45, -7.09, 55.18], [3.89, -5.08, 55.23], [4.99, -7.1, 53.32], [1.59, -5.09, 53.32], [2.73, -7.1, 51.53], [-0.67, -13.1, 51.53], [3.86, -5.09, 50.02], [0.46, -7.1, 50.02], [1.59, -5.09, 48.51], [4.99, -7.1, 48.51], [-0.67, -13.1, 46.73], [2.73, -7.1, 46.73], [3.86, -5.09, 44.94], [0.46, -7.1, 44.94], [4.99, -7.1, 43.43], [1.59, -5.09, 43.43], [2.73, -7.1, 41.92], [-0.67, -5.09, 41.92], [0.46, -7.1, 40.14], [3.86, -5.09, 40.14], [4.95, -7.12, 38.34], [1.58, -5.22, 38.3], [-0.6, -1.06, 36.99], [2.75, -7.24, 36.74], [3.98, -9.08, 35.29], [0.34, -7.24, 35.15], [2.03, -8.74, 33.45], [-2.91, -9.09, 59.55], [-5.17, -9.1, 58.2], [-1.86, -11.09, 58.29], [-4.07, -11.09, 56.81], [-0.65, -9.09, 56.56], [0.45, -3.08, 55.18], [-2.9, -9.08, 55.23], [-1.8, -11.1, 53.32], [-5.2, -9.1, 53.32], [-4.07, -11.1, 51.53], [-0.67, -9.1, 51.53], [-2.94, -9.1, 50.02], [0.46, -3.09, 50.02], [-5.2, -9.1, 48.51], [-1.8, -11.1, 48.51], [-0.67, -9.1, 46.73], [-4.07, -11.1, 46.73], [-2.94, -9.1, 44.94], [0.46, -3.09, 44.94], [-1.8, -11.1, 43.43], [-5.2, -9.1, 43.43], [-4.07, -11.1, 41.92], [-0.67, -1.09, 41.92], [0.46, -3.09, 40.14], [-2.94, -9.1, 40.14], [-1.84, -11.15, 38.31], [-5.25, -9.13, 38.47], [-0.68, -13.08, 36.78], [2.6, -3.17, 36.93], [3.8, -5.13, 35.24], [0.47, -3.15, 35.45], [-1.96, -10.97, 34.28], [-2.91, -5.09, 59.55], [1.63, -13.1, 58.2], [-1.86, -7.09, 58.29], [-4.07, -7.08, 56.81], [-0.65, -5.08, 56.56], [0.45, -15.09, 55.18], [-2.9, -5.08, 55.23], [-1.8, -7.1, 53.32], [1.59, -13.1, 53.32], [-4.07, -7.1, 51.53], [-0.67, -5.09, 51.53], [-2.94, -5.09, 50.02], [0.46, -15.1, 50.02], [1.59, -13.1, 48.51], [-1.8, -7.1, 48.51], [-0.67, -5.09, 46.73], [-4.07, -7.1, 46.73], [-2.94, -5.09, 44.94], [0.46, -15.1, 44.94], [-1.8, -7.1, 43.43], [1.59, -13.1, 43.43], [-4.07, -7.1, 41.92], [-0.67, -13.1, 41.92], [0.46, -15.1, 40.14], [-2.94, -5.09, 40.14], [-1.8, -7.07, 38.36], [1.59, -13.07, 38.36], [-0.76, -9.07, 36.87], [-4.09, -6.93, 36.93], [-3.1, -9.06, 35.54], [0.5, -15.07, 35.42], [-1.82, -8.39, 33.41]], "largest_force_eV_per_A": 0.018}, "notes_on_the_results": {"warnings": ["Ba₂NF's bare levels, and so the dipole, are those of its partly filled plane, and may be far from a real surface's. So may the line-up, where the crystals hardly bond.", "The joined cell has rearranged, moving an atom of F in Ba₂NF by 3.4 Å, and another search could end elsewhere.", "Alone, the slab of Ba₂NF has rearranged, moving an atom of F by 3.9 Å. Its bare levels are that slab's, and the work is measured against it."]}, "run_times": ["structure search with the learned potential PET-MAD and D3 (254 atoms): 445 s on 16 vCPUs (AMD EPYC).", "r²SCAN+rVV10 potentials and edges of a bulk crystal in our DFT code, 2 runs (4 to 7 atoms): 5 s each on 16 vCPUs (AMD EPYC).", "HSE06 band edges of a bulk crystal in our DFT code, 2 runs (4 to 7 atoms): 5 to 9 s each on 16 vCPUs (AMD EPYC).", "r²SCAN+rVV10 relaxation of a slab in our DFT code, 5 runs (126 to 254 atoms): 123 to 1,770 s each on 16 vCPUs (AMD EPYC).", "r²SCAN+rVV10 single point of a slab in our DFT code, 5 runs (126 to 254 atoms): 88 to 532 s each on 16 vCPUs (AMD EPYC)."]}